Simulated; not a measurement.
{"formula": "BaSrTi2O6", "space_group": "Fm-3m", "property": "relaxed structure and ground state", "method": {"name": "LAK", "program": "VASP 6.6.1", "in_general": "The crystal is relaxed with density functional theory in VASP, a plane-wave PAW code, using LAK, a meta-GGA functional, with spin. DFT starts from a learned potential's guess (PET-MAD or PET-OMat) where that lies near the starting structure, and from the starting structure too where the guess goes far. A few collinear magnetic orders are tried wherever a moment survives, and the relaxation keeps the starting symmetry unless such an order lowers it. All this is at 0 K, for perfectly ordered crystals, without zero-point energy, spin–orbit coupling, a Hubbard U or long-range dispersion forces. VASP gives the energies, forces and stresses, and our own optimiser moves the atoms and the cell, with the stress corrected for the finite cutoff.", "caveats": ["The real crystal has Ba and Sr at random. This is an ordered cubic model of it, in which they alternate."]}, "structure": {"cell": {"a": 7.967}, "sites": [["Ba", "4a", 0, 0, 0], ["Sr", "4b", 0.5, 0.5, 0.5], ["Ti", "8c", 0.25, 0.25, 0.25], ["O", "24d", 0, 0.25, 0.25]], "relaxed_in": "LAK", "starting_structure": "a guess, made by putting Sr on some of the Ba sites of a supercell of BaTiO3", "before_relaxation": {"space_group": "Fm-3m", "cell": {"a": 7.899}, "sites": [["Ba", "4a", 0, 0, 0], ["Sr", "4b", 0.5, 0.5, 0.5], ["Ti", "8c", 0.25, 0.25, 0.25], ["O", "24d", 0, 0.25, 0.25]]}}, "values": {"volume_Å3_per_atom": 12.64, "density_g_per_cm3": 5.47, "formation_energy_eV_per_atom": -3.415, "band_gap_eV": 2.28, "least_direct_gap_eV": 2.28, "magnetic_order": "none"}, "notes_on_the_results": {"notes": ["Relaxed BaSrTi₂O₆: space group Fm-3m, 10 atoms in the primitive cell, 12.64 Å³ per atom, 5.47 g/cm³", "Neighbours: Ba has 12 O at 2.82 Å [BaO₁₂ cuboctahedron]. Sr has 12 O at 2.82 Å [SrO₁₂ cuboctahedron]. Ti has 6 O at 1.99 Å [TiO₆ octahedron]. O has 2 Ti at 1.99 Å (180° apart), 2 Ba at 2.82 Å and 2 Sr at 2.82 Å. The shortest Ba–Ti distance is 3.45 Å, Sr–Ti 3.45 Å, Ba–Sr 3.98 Å and Ti–Ti 3.98 Å.", "Formation energy: −3.415 eV per atom, from bcc Ba (space group Im-3m), fcc Sr (space group Fm-3m), ω-Ti (space group P6/mmm, ferrimagnetic in LAK, unlike the real metal; LAK puts this form 16 meV per atom lower than hcp Ti) and O₂ molecules.", "Magnetism: no moments survive from a start with parallel spins.", "Band gap (LAK): 2.28 eV, direct, at Γ."]}, "run_times": {"this_calculation": ["The learned potential PET-MAD, first guess at the structure, which DFT may not use (10 atoms): 14 s on 4 vCPUs (AMD EPYC).", "VASP, LAK single point, 2 runs (10 atoms): 2.2 min (4×4×4 k-mesh, spin-polarised, light settings) and 3.1 min (6×6×6 k-mesh) on 4 vCPUs (AMD EPYC).", "The learned potential PET-OMat, finite-difference Hessian to precondition DFT's relaxation (10 atoms): 14 s on 4 vCPUs (AMD EPYC).", "VASP, LAK relaxation (10 atoms, 4×4×4 k-mesh, 3 steps): 3.9 min on 4 vCPUs (AMD EPYC).", "VASP, LAK single point with band energies (10 atoms, 4×4×4 k-mesh, bands at 34 k-points): 5.3 min on 4 vCPUs (AMD EPYC).", "Together these used 60 vCPU-minutes."]}}